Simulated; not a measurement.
{"formula": "Rb2LiLuSb2", "space_group": "Ibam", "property": "orbital make-up of the electronic states", "method": {"name": "r²SCAN+rVV10, with Löwdin's projections of the states", "program": "our DFT code", "known_error": "In our tests on 61 crystals, our DFT code and VASP agreed within 0.05 eV on a centre and 1 point on a share nine times in ten, but another choice of orbitals often changes a share by 10 to 60% of itself, and typically moves a centre by 0.1 eV, or by 0.3 for an early metal's d and 0.7 for a metal's p."}, "notes": ["Our DFT code projects the states on free atoms' orbitals, made orthogonal by Löwdin's method, and our own script averages over energy, so counts and shares are approximate.", "A shell's centre is the mean energy of the middle 80% of its filled states, over all its element's atoms, and its marks are the means around their 10% and 90% points. Its count includes its share of the bonds, so a formally empty shell has one too.", "Energies are from the valence-band top, and states are counted down to −12 eV, or −17 for Rb 4p, Lu 5d, Sb 5s and Sb 5p. A shell may have gaps between its marks, so its centre is a mean and needn't be a level. Weight in a distant band can pull a mark far out, and the centre too.", "The shares of the highest filled and the lowest empty state are means over any states that are degenerate with them. Those within 0.3 eV can differ, since a flatter band nearby can outweigh that state.", "The rest of the states lies in shells that aren't named, such as most elements' outer s, or in no orbital, as between the atoms. Most metals' empty p shells aren't projected on, so their neighbours' counts and shares take in part of that weight.", "The d shell of Lu is wide enough to take in part of the neighbours' states, so its weight in the filled states can be too high.", "r²SCAN puts Lu's filled 4f levels too high, so their centre is too shallow.", "These states are calculated without spin–orbit coupling, which would split Lu 4f, Rb 4p and Sb 5p.", "The remaining notes are on the crystal's structure and ground state.", "The gap in r²SCAN+rVV10 is typically 20 to 30% too narrow, by our tests."], "values": {"filled_shells": {"Rb 4p": {"electrons_per_atom": 6.0, "centre_eV": -11.92, "lower_mark_eV": -12.0, "upper_mark_eV": -11.8}, "Lu 5d": {"electrons_per_atom": 2.0, "centre_eV": null, "lower_mark_eV": null, "upper_mark_eV": -0.7}, "Lu 4f": {"electrons_per_atom": 14.0, "centre_eV": -4.88, "lower_mark_eV": -4.9, "upper_mark_eV": -4.8}, "Sb 5s": {"electrons_per_atom": 1.6, "centre_eV": -8.16, "lower_mark_eV": -8.6, "upper_mark_eV": -7.2}, "Sb 5p": {"electrons_per_atom": 4.4, "centre_eV": -1.23, "lower_mark_eV": -2.4, "upper_mark_eV": -0.6}}, "shares_within_0.3_eV_of_the_valence_band_top_percent": {"Sb 5p": 89, "Lu 5d": 5, "the rest": 6}, "shares_within_0.3_eV_of_the_conduction_band_bottom_percent": {"Lu 5d": 69, "Sb 5p": 7, "Sb 5s": 1, "the rest": 22}, "shares_of_the_highest_filled_state_percent": {"Sb 5p": 95, "the rest": 5}, "shares_of_the_lowest_empty_state_percent": {"Lu 5d": 67, "Sb 5p": 8, "Sb 5s": 2, "the rest": 23}}, "structure": {"cell": {"a": 7.152, "b": 16.496, "c": 7.215}, "sites": [["Rb", "8j", 0.2216, 0.1774, 0], ["Li", "4a", 0, 0, 0.25], ["Lu", "4b", 0.5, 0, 0.25], ["Sb", "8j", 0.2434, 0.4056, 0]], "relaxed_in": "r²SCAN+rVV10", "starting_structure": "a guess, made by putting other elements into another crystal's structure, and relaxing or resizing it with learned potentials"}, "ground_state": {"method": "r²SCAN+rVV10", "program": "our DFT code", "energy_above_hull_meV_per_atom": 0, "magnetic_order": "none"}, "notes_on_the_results": {"notes": ["Part of Lu 5d lies far down, among the s bands, which pull its lower mark down to −7.5 eV, and can pull its centre too, which comes out at −1.89 eV, so neither is given as a value.", "The highest energy at which Rb 4p holds most of the states is −11.81 eV, and the next band begins 3.00 eV above that."]}, "run_times": {"this_property": ["Our DFT code, r²SCAN+rVV10 single point with density of states (12 atoms, 4×4×4 k-mesh, 9×9×9 k-mesh for the density of states): 69 s on 16 vCPUs (Intel Xeon)."]}}